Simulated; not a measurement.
{"material": "Fm-3m LaBi(100) on P31c Si₃N₄(10-10)", "family": "metals on semiconductors and insulators", "design": {"substrate": "Si3N4 P31c", "film": "LaBi", "fit": 1}, "method": "One abrupt interface between two stoichiometric slabs in vacuum, at 0 K, with the film strained to the substrate. Indices are on the axes of each space group's standard setting. Each crystal was relaxed beforehand in r²SCAN+rVV10 in VASP. The learned potential PET-MAD ranked its faces and endings, and with D3 chose the arrangement, and but for magnetic metals and some other magnets set the film's thinning and inner displacements and each slab's far face, which DFT holds as they are. r²SCAN+rVV10 in our DFT code (PAW, 480 eV, dipole correction) relaxed up to 6 Å on each side of the interface, and the same atoms of each slab alone, for up to three pairs of endings. The values are those of the pair with the highest work of separation less the cost of its two cuts, which is the potential's less what the bare slabs gain in DFT. Band edges are those of the unstrained bulk crystals in HSE06, plus any spin–orbit shift from r²SCAN in VASP, lined up by the atoms' potentials in each slab's middle, and followed to the interface along any field there.", "check_against_measurements": {"summary": "The barriers were compared with published measurements on 249 pairs, whatever face was measured and with a pair's two barriers related by its measured gap, and were 0.45 eV off for electrons and 0.53 for holes (root mean square), with the largest misses on wide gaps. Their differences between two substrates under one metal beat predicting none, though for electrons only narrowly without the gaps of over 5 eV, but those between two metals on one substrate didn't: they were 0.44 eV off against 0.38, though 70% of those measured at 0.2 eV or more had the right sign. The works were compared with those of 62 pairs, mostly from liquid drops on ceramics or glass and then raised by 28% (the median by which the solid metals' calculated surface energies exceed their liquids' measured surface tensions), and were 0.76 J/m² too high on average, most of all on nitrides, SiC and diamond, and their differences were worse than predicting none (1.04 against 0.54 J/m²). The dipole is unchecked. Where two metals' barriers were calculated to differ by 0.65 eV or more, the measured difference was typically a third of that, so a ranking of metals is the calculation's, and may not hold in real contacts. The 25 electron barriers that were calculated at 0.6 eV or less, with 1.5 eV or more for holes, were 0.5 eV too low on average. About a fifth of the library was added after this comparison: most of its magnets, ordered alloys and semimetals, every crystal of over 24 atoms, and those with Pr, Nd or a noble gas. Eleven electron barriers with those metals, seven of them Cr's, were then 0.77 eV off, or 0.43 without Cr on BN, which was 2.2 eV too low. Three more were stopped unfinished.", "properties": {"electron barrier": {"bar": "missed, with an error in a change of substrate of 0.63 eV, against a bar of 0.40 and 1.31 for predicting no change", "least_change_taken_as_resolved": "0.65 eV"}, "hole barrier": {"bar": "missed, with an error in a change of substrate of 0.80 eV, against a bar of 0.40 and 1.71 for predicting no change", "least_change_taken_as_resolved": "0.8 eV"}}, "failed": {"a barrier's change between two metals on one substrate": "an error of 0.44 eV, against a bar of 0.40 and 0.38 for predicting no change", "work of separation": "an error in a change of 1.04 J/m², against a bar of 0.45 and 0.54 for predicting no change"}}, "known_limit": "Against measurements of liquid metals on crystals with a gap, this method's works of separation did worse than predicting no change. They are those of ideal, clean faces, and can be many times the measured ones, above all on diamond, SiC and nitrides.", "warnings": ["Only those faces of Si₃N₄ that have small cells were tried, so it may have one of lower energy.", "Nothing tests how far the two crystals would react in time, or whether this interface could be grown. Other faces, endings or oxygen contents can give very different values."], "caution": "Some of these results are doubtful; see the notes after them.", "substrate": {"formula": "Si3N4", "space_group": "P31c", "lattice_lengths_A": [7.744, 7.744, 5.614], "face": "(10-10)", "cells_in_the_ending": 1, "outer_planes_before_relaxing": "Si, SiN at 0.7 Å, N₄ at 1.2 Å, Si at 1.7 Å (the cut goes through a plane of Si₂, and leaves it partly filled, with Si)", "on_the_relaxed_bare_face": "each element's outermost atom lies at a depth of 0.0 Å for Si and 0.1 Å for N", "hse06_gap_eV": 6.14, "r2scan_rvv10_gap_without_spin_orbit_coupling_eV": 5.31, "spin_orbit_coupling_included": false, "bare_ionisation_energy_eV": 6.66, "bare_electron_affinity_eV": 0.52}, "film": {"formula": "LaBi", "space_group": "Fm-3m", "lattice_lengths_A": [6.63, 6.63, 6.63], "face": "(100)", "cells_in_the_ending": 1, "outer_planes_before_relaxing": "LaBi, LaBi at 3.3 Å", "on_the_relaxed_bare_face": "each element's outermost atom lies at a depth of 0.0 Å for Bi and 0.2 Å for La", "note": "The lattice lengths are the unstrained crystal's, and the bare levels the strained film's.", "bare_work_function_eV": 3.76}, "fit": "6 cells of LaBi(100) on 3 of Si₃N₄(10-10), with [011] along [1-213], in 130.4 Å² and 300 atoms; the film is strained by +2.3% and −3.3% in the plane and +0.3% along its normal", "values": {"electron_barrier_eV": 3.7, "hole_barrier_eV": 2.44, "work_of_separation_J_per_m2": 1.58, "shortest_distance_across_A": 2.29, "interface_dipole_eV": -0.47}, "standard_errors": {"electron_barrier_eV": 0.09, "hole_barrier_eV": 0.09, "interface_dipole_eV": 0.09}, "definitions": {"electron_barrier_eV": "The substrate's conduction edge less the Fermi level.", "hole_barrier_eV": "The Fermi level less the substrate's valence edge.", "work_of_separation_J_per_m2": "The energy to part the interface into two relaxed slabs, with the film still strained.", "shortest_distance_across_A": "The shortest distance between an atom of the substrate and one of the film.", "interface_dipole_eV": "How far joining raises the film's levels against the substrate's, from where a common vacuum level puts them.", "standard_errors": "Rough allowances for tied endings, a field in a slab, charge in r²SCAN's bands or a semimetal's gap on the k-mesh. They aren't statistical, and leave out the method's own error."}, "search": ["the learned potential PET-MAD, with D3's dispersion, relaxed 32 placings of 2 pairs of endings, and has a work of separation of 1.75 J/m² for this one", "Si₃N₄ ends, before relaxing and in one cell of its face, in Si, SiN at 0.7 Å, N₄ at 1.2 Å, Si at 1.7 Å (the cut goes through a plane of Si₂, and leaves it partly filled, with Si)", "LaBi ends, before relaxing and in one cell of its face, in LaBi, LaBi at 3.3 Å"], "other_endings": ["in the same DFT with Si₃N₄ ending in N₂, Si₂N at 0.5 Å, Si at 1.1 Å, Si at 1.7 Å (the cut goes through a plane of N₄, and leaves it partly filled, with N₂), which ranks 0.40 J/m² behind: electron barrier 3.97 eV, hole barrier 2.17 eV, dipole −2.51 eV and work of separation 1.41 J/m², with a bare ionisation energy of 8.44 eV for Si₃N₄ and La–N nearest across (its joined cell's furthest atom, of Si, moved 1.87 Å; less sure, for a rearranged joined cell and a rearranged bare slab)"], "bonding": "shortest distance across 2.29 Å (La–N, the film's atom first); contacts within 1.17 times their covalent radii and 0.7 Å of both atoms' shortest: La–N 7.7 per nm² at 2.29–2.93 Å, Bi–Si 3.1 per nm² at 2.61–2.77 Å, La–Si 3.1 per nm² at 2.94–3.32 Å", "structure": {"cell_A": [[5.614, 7.744, 0.0], [-11.227, 7.744, 0.0], [0.0, 0.0, 44.8]], "symbols": "Si Si N N N N N Si Si Si Si N N N N N N Si Si Si Si N N N N N Si Si Si Si N N N N N Si Si Si Si N N N N N N Si Si Si Si N N N N N Si Si Si Si N N N N N Si Si Si Si N N N N N N Si Si Si Si N N N N N Si Si Si Si N N N N N Si Si Si Si N N N N N N Si Si Si Si N N N N N Si Si Si Si N N N N N Si Si Si Si N N N N N N Si Si Si Si N N N N N Si Si Si Si N N N N N Si Si Si Si N N N N N N Si Si Si Si N N N N N Si Si Si Si N N N N N Si Si Si Si N N N N N N Si Si Si Si N N N N N Si Si Si Si N N N N N Si Si Si Si N N N N N N Si Si Si Si N N N N N Si Si Si Si N N N N N Si Si Si Si N N N N N N Si Si Si Si N N N N N Si Si La Bi La Bi La Bi La Bi La Bi La Bi La Bi La Bi La Bi La Bi La Bi La Bi La Bi La Bi La Bi La Bi La Bi La Bi La Bi La Bi La Bi La Bi La Bi La Bi", "substrate_atoms": 252, "positions_from_the_learned_potential_A": [[-0.04, 8.5, 6.66], [-2.97, 10.08, 7.28], [-4.02, 8.8, 6.8], [-1.34, 9.38, 7.13], [-3.43, 11.58, 6.94], [-5.53, 14.63, 7.15], [-8.28, 6.31, 7.51], [-9.55, 7.31, 7.76], [-6.77, 6.42, 8.27], [-1.21, 9.33, 8.95], [-2.96, 12.46, 8.25], [-6.88, 4.86, 8.95], [-2.72, 10.05, 9.1], [-9.64, 7.73, 9.43], [-6.77, 7.7, 9.44], [-5.45, 10.17, 9.44], [-4.15, 12.72, 9.56], [-5.64, 4.11, 9.88], [-4.01, 9.36, 9.96], [-4.0, 14.16, 10.51], [-6.79, 7.4, 11.12], [-5.39, 14.25, 11.54], [-8.21, 6.5, 11.51], [-0.32, 11.62, 11.61], [-4.08, 9.43, 11.68], [-1.28, 8.9, 11.99], [-0.0, 10.05, 12.26], [-5.61, 5.22, 12.64], [-2.81, 9.09, 12.81], [-8.42, 6.17, 13.19], [-4.08, 12.77, 13.46], [-6.89, 5.56, 13.77], [-8.74, 7.74, 13.84], [-5.4, 10.41, 13.94], [-2.59, 10.37, 13.97], [-3.97, 11.3, 14.38], [-1.17, 10.3, 14.96], [-6.78, 5.5, 15.5], [-2.81, 7.97, 15.53], [-1.28, 8.77, 15.77], [-8.2, 6.32, 16.06], [-3.97, 11.62, 16.08], [-1.16, 11.62, 16.08], [-5.4, 14.07, 16.1], [-4.08, 8.77, 16.38], [-0.0, 7.97, 16.63], [-3.97, 13.24, 16.66], [-3.97, 10.3, 17.2], [-1.17, 11.3, 17.78], [-5.4, 10.37, 18.19], [-2.59, 10.41, 18.21], [-0.32, 7.74, 18.31], [-4.08, 13.3, 18.39], [-6.89, 5.03, 18.69], [-5.61, 6.17, 18.97], [-0.0, 9.09, 19.35], [-2.81, 12.97, 19.52], [-2.81, 10.05, 19.9], [-4.08, 8.9, 20.17], [-1.26, 9.48, 20.48], [-3.13, 11.62, 20.56], [-5.37, 14.25, 20.64], [-8.2, 6.51, 20.66], [-9.58, 7.44, 21.08], [-6.78, 6.46, 21.64], [-1.2, 9.37, 22.2], [-2.82, 11.84, 22.25], [-6.9, 4.94, 22.48], [-2.6, 10.2, 22.78], [-3.97, 7.74, 22.8], [-1.16, 7.74, 22.7], [-5.4, 10.24, 22.79], [-4.06, 12.61, 23.18], [-5.64, 4.23, 23.42], [-4.02, 9.38, 23.33], [-4.02, 14.18, 23.92], [-6.71, 7.38, 24.44], [-5.43, 14.27, 24.82], [-8.26, 6.74, 24.95], [-0.54, 11.59, 25.0], [-4.12, 9.42, 25.11], [-1.26, 8.88, 25.21], [-0.05, 9.99, 24.91], [-2.82, 8.5, 25.84], [-5.66, 8.5, 6.66], [-8.59, 10.08, 7.28], [-9.63, 8.8, 6.8], [-6.95, 9.38, 7.13], [2.19, 3.83, 6.94], [0.08, 6.88, 7.15], [2.95, 6.31, 7.51], [1.68, 7.31, 7.76], [4.45, 6.42, 8.27], [-6.82, 9.33, 8.95], [2.66, 4.72, 8.25], [-6.88, 12.6, 8.95], [-8.33, 10.05, 9.1], [1.59, 7.73, 9.43], [4.46, 7.7, 9.44], [0.17, 2.43, 9.44], [1.47, 4.97, 9.56], [-5.64, 11.85, 9.88], [-9.63, 9.36, 9.96], [1.62, 6.41, 10.51], [4.44, 7.4, 11.12], [0.22, 6.51, 11.54], [3.02, 6.5, 11.51], [-5.93, 11.62, 11.61], [-9.7, 9.43, 11.68], [-6.89, 8.9, 11.99], [-5.61, 10.05, 12.26], [-5.61, 12.97, 12.64], [-8.42, 9.09, 12.81], [2.81, 6.17, 13.19], [1.53, 5.03, 13.46], [-6.89, 13.3, 13.77], [2.49, 7.74, 13.84], [0.22, 2.66, 13.94], [-8.2, 10.37, 13.97], [1.64, 3.56, 14.38], [-6.78, 10.3, 14.96], [-6.78, 13.24, 15.5], [-8.42, 7.97, 15.53], [-6.89, 8.77, 15.77], [3.02, 6.32, 16.06], [1.64, 3.87, 16.08], [-6.78, 11.62, 16.08], [0.22, 6.32, 16.1], [-9.7, 8.77, 16.38], [-5.61, 7.97, 16.63], [1.64, 5.5, 16.66], [1.64, 2.56, 17.2], [-6.78, 11.3, 17.78], [0.22, 2.63, 18.19], [-8.2, 10.41, 18.21], [-5.93, 7.74, 18.31], [1.53, 5.56, 18.39], [-6.89, 12.77, 18.69], [-5.61, 13.92, 18.97], [-5.61, 9.09, 19.35], [2.81, 5.22, 19.52], [-8.42, 10.05, 19.9], [-9.7, 8.9, 20.17], [-6.89, 9.44, 20.47], [2.49, 3.87, 20.57], [0.23, 6.5, 20.64], [3.04, 6.5, 20.64], [1.65, 7.41, 21.07], [4.46, 6.42, 21.62], [-6.78, 9.39, 22.2], [2.8, 4.09, 22.27], [-6.9, 12.67, 22.52], [-8.2, 10.19, 22.81], [-9.58, 7.75, 22.77], [-6.75, 7.76, 22.76], [0.24, 2.48, 22.8], [1.56, 4.87, 23.2], [-5.64, 11.86, 23.44], [-9.6, 9.37, 23.37], [1.6, 6.41, 24.0], [4.48, 7.42, 24.32], [0.16, 6.46, 24.89], [2.98, 6.8, 24.98], [-6.07, 11.57, 25.07], [-9.72, 9.33, 25.17], [-6.89, 8.78, 25.5], [-5.71, 10.06, 25.71], [-8.55, 8.25, 25.89], [-0.04, 0.75, 6.66], [-2.97, 2.34, 7.28], [1.6, 8.8, 6.8], [-1.34, 1.63, 7.13], [-3.43, 3.83, 6.94], [-5.53, 6.88, 7.15], [-2.66, 6.31, 7.51], [-3.93, 7.31, 7.76], [-1.16, 6.42, 8.27], [-1.21, 1.58, 8.95], [-2.96, 4.72, 8.25], [-1.27, 4.86, 8.95], [-2.72, 2.3, 9.1], [-4.03, 7.73, 9.43], [-1.15, 7.7, 9.44], [0.17, 10.17, 9.44], [-4.15, 4.97, 9.56], [-0.03, 4.11, 9.88], [1.6, 9.36, 9.96], [-4.0, 6.41, 10.51], [-1.17, 7.4, 11.12], [-5.39, 6.51, 11.54], [-2.6, 6.5, 11.51], [-0.32, 3.87, 11.61], [1.53, 9.43, 11.68], [-1.28, 1.16, 11.99], [-0.0, 2.3, 12.26], [-0.0, 5.22, 12.64], [2.81, 9.09, 12.81], [-2.81, 6.17, 13.19], [-4.08, 5.03, 13.46], [-1.28, 5.56, 13.77], [-3.12, 7.74, 13.84], [0.22, 10.41, 13.94], [-2.59, 2.63, 13.97], [-3.97, 3.56, 14.38], [-1.17, 2.56, 14.96], [-1.17, 5.5, 15.5], [2.81, 7.97, 15.53], [-1.28, 1.03, 15.77], [-2.59, 6.32, 16.06], [-3.97, 3.87, 16.08], [-1.16, 3.87, 16.08], [-5.4, 6.32, 16.1], [1.53, 8.77, 16.38], [-0.0, 0.22, 16.63], [-3.97, 5.5, 16.66], [1.64, 10.3, 17.2], [-1.17, 3.56, 17.78], [0.22, 10.37, 18.19], [-2.59, 2.66, 18.21], [5.3, 7.74, 18.31], [-4.08, 5.56, 18.39], [-1.28, 5.03, 18.69], [-0.0, 6.17, 18.97], [-0.0, 1.35, 19.35], [-2.81, 5.22, 19.52], [-2.81, 2.3, 19.9], [1.53, 8.9, 20.17], [-1.27, 1.73, 20.45], [-3.14, 3.88, 20.57], [-5.38, 6.53, 20.65], [-2.58, 6.49, 20.68], [-3.97, 7.43, 21.1], [-1.15, 6.4, 21.64], [-1.13, 1.67, 22.16], [-2.8, 4.12, 22.26], [-1.27, 4.92, 22.56], [-2.57, 2.46, 22.73], [1.64, 7.7, 22.76], [4.45, 7.77, 22.66], [0.18, 10.17, 23.0], [-4.05, 4.92, 23.21], [0.01, 4.09, 23.47], [1.73, 9.31, 23.29], [-4.01, 6.47, 24.04], [-1.11, 7.37, 24.36], [-5.37, 6.58, 25.02], [-2.65, 6.84, 25.07], [-0.39, 3.75, 25.1], [1.53, 9.35, 25.03], [-1.3, 1.08, 25.27], [-0.1, 2.2, 25.72], [2.75, 8.38, 25.92], [-8.56, 6.94, 38.01], [-9.03, 10.16, 38.14], [-6.22, 14.03, 34.85], [-8.56, 6.93, 34.79], [-8.58, 6.9, 31.5], [-6.2, 14.04, 31.55], [-6.43, 13.29, 26.7], [-8.85, 7.02, 28.19], [-4.82, 4.35, 38.01], [-5.29, 7.58, 38.14], [-2.48, 11.45, 34.85], [-4.82, 4.35, 34.79], [-4.81, 4.41, 31.45], [-2.46, 11.45, 31.49], [-2.05, 11.99, 26.68], [-4.74, 4.38, 28.21], [-1.08, 1.77, 38.01], [-1.54, 5.0, 38.14], [1.27, 8.86, 34.85], [-1.08, 1.77, 34.79], [-1.06, 1.76, 31.49], [1.25, 8.9, 31.53], [1.2, 8.95, 28.33], [-1.07, 2.3, 28.3], [-5.75, 10.81, 38.01], [-6.22, 14.03, 38.14], [-9.02, 10.15, 34.85], [-5.75, 10.8, 34.79], [-5.7, 10.85, 31.5], [-9.01, 10.18, 31.56], [-9.09, 10.31, 28.41], [-5.59, 10.57, 28.29], [-2.01, 8.23, 38.01], [-2.48, 11.45, 38.14], [-5.28, 7.57, 34.85], [-2.01, 8.22, 34.79], [-2.08, 8.17, 31.51], [-5.34, 7.58, 31.47], [-5.37, 7.37, 27.52], [-2.4, 8.97, 28.36], [1.73, 5.64, 38.01], [1.26, 8.87, 38.14], [-1.54, 4.99, 34.85], [1.73, 5.64, 34.79], [1.75, 5.69, 31.49], [-1.52, 5.0, 31.55], [-1.09, 5.25, 26.7], [1.77, 5.73, 28.27]], "relaxed_positions_A": [[-0.04, 8.5, 6.66], [-2.97, 10.08, 7.28], [-4.02, 8.8, 6.8], [-1.34, 9.38, 7.13], [-3.43, 11.58, 6.94], [-5.53, 14.63, 7.15], [-8.28, 6.31, 7.51], [-9.55, 7.31, 7.76], [-6.77, 6.42, 8.27], [-1.21, 9.33, 8.95], [-2.96, 12.46, 8.25], [-6.88, 4.86, 8.95], [-2.72, 10.05, 9.1], [-9.64, 7.73, 9.43], [-6.77, 7.7, 9.44], [-5.45, 10.17, 9.44], [-4.15, 12.72, 9.56], [-5.64, 4.11, 9.88], [-4.01, 9.36, 9.96], [-4.0, 14.16, 10.51], [-6.79, 7.4, 11.12], [-5.39, 14.25, 11.54], [-8.21, 6.5, 11.51], [-0.32, 11.62, 11.61], [-4.08, 9.43, 11.68], [-1.28, 8.9, 11.99], [-0.0, 10.05, 12.26], [-5.61, 5.22, 12.64], [-2.81, 9.09, 12.81], [-8.42, 6.17, 13.19], [-4.08, 12.77, 13.46], [-6.89, 5.56, 13.77], [-8.74, 7.74, 13.84], [-5.4, 10.41, 13.94], [-2.59, 10.37, 13.97], [-3.97, 11.3, 14.38], [-1.17, 10.3, 14.96], [-6.78, 5.5, 15.5], [-2.81, 7.97, 15.53], [-1.28, 8.77, 15.77], [-8.2, 6.32, 16.06], [-3.97, 11.62, 16.08], [-1.16, 11.62, 16.08], [-5.4, 14.07, 16.1], [-4.08, 8.77, 16.38], [-0.0, 7.97, 16.63], [-3.97, 13.24, 16.66], [-3.97, 10.3, 17.2], [-1.17, 11.3, 17.78], [-5.4, 10.37, 18.19], [-2.59, 10.41, 18.21], [-0.32, 7.74, 18.31], [-4.08, 13.3, 18.39], [-6.89, 5.03, 18.69], [-5.61, 6.17, 18.97], [-0.0, 9.09, 19.35], [-2.81, 12.97, 19.52], [-2.81, 10.05, 19.9], [-4.08, 8.9, 20.17], [-1.26, 9.47, 20.49], [-3.12, 11.62, 20.56], [-5.38, 14.25, 20.64], [-8.2, 6.51, 20.66], [-9.59, 7.43, 21.08], [-6.79, 6.46, 21.65], [-1.2, 9.37, 22.21], [-2.82, 11.84, 22.25], [-6.9, 4.94, 22.49], [-2.61, 10.2, 22.78], [-3.98, 7.74, 22.81], [-1.17, 7.74, 22.72], [-5.41, 10.24, 22.82], [-4.06, 12.61, 23.2], [-5.65, 4.24, 23.44], [-4.03, 9.38, 23.35], [-4.03, 14.19, 23.93], [-6.71, 7.38, 24.46], [-5.45, 14.26, 24.82], [-8.27, 6.74, 24.97], [-0.55, 11.59, 25.02], [-4.12, 9.41, 25.14], [-1.25, 8.88, 25.26], [-0.05, 10.0, 24.95], [-2.82, 8.51, 25.89], [-5.66, 8.5, 6.66], [-8.59, 10.08, 7.28], [-9.63, 8.8, 6.8], [-6.95, 9.38, 7.13], [2.19, 3.83, 6.94], [0.08, 6.88, 7.15], [2.95, 6.31, 7.51], [1.68, 7.31, 7.76], [4.45, 6.42, 8.27], [-6.82, 9.33, 8.95], [2.66, 4.72, 8.25], [-6.88, 12.6, 8.95], [-8.33, 10.05, 9.1], [1.59, 7.73, 9.43], [4.46, 7.7, 9.44], [0.17, 2.43, 9.44], [1.47, 4.97, 9.56], [-5.64, 11.85, 9.88], [-9.63, 9.36, 9.96], [1.62, 6.41, 10.51], [4.44, 7.4, 11.12], [0.22, 6.51, 11.54], [3.02, 6.5, 11.51], [-5.93, 11.62, 11.61], [-9.7, 9.43, 11.68], [-6.89, 8.9, 11.99], [-5.61, 10.05, 12.26], [-5.61, 12.97, 12.64], [-8.42, 9.09, 12.81], [2.81, 6.17, 13.19], [1.53, 5.03, 13.46], [-6.89, 13.3, 13.77], [2.49, 7.74, 13.84], [0.22, 2.66, 13.94], [-8.2, 10.37, 13.97], [1.64, 3.56, 14.38], [-6.78, 10.3, 14.96], [-6.78, 13.24, 15.5], [-8.42, 7.97, 15.53], [-6.89, 8.77, 15.77], [3.02, 6.32, 16.06], [1.64, 3.87, 16.08], [-6.78, 11.62, 16.08], [0.22, 6.32, 16.1], [-9.7, 8.77, 16.38], [-5.61, 7.97, 16.63], [1.64, 5.5, 16.66], [1.64, 2.56, 17.2], [-6.78, 11.3, 17.78], [0.22, 2.63, 18.19], [-8.2, 10.41, 18.21], [-5.93, 7.74, 18.31], [1.53, 5.56, 18.39], [-6.89, 12.77, 18.69], [-5.61, 13.92, 18.97], [-5.61, 9.09, 19.35], [2.81, 5.22, 19.52], [-8.42, 10.05, 19.9], [-9.7, 8.9, 20.17], [-6.89, 9.43, 20.48], [2.5, 3.88, 20.57], [0.23, 6.51, 20.65], [3.03, 6.5, 20.64], [1.64, 7.41, 21.08], [4.45, 6.42, 21.63], [-6.78, 9.4, 22.22], [2.8, 4.1, 22.28], [-6.9, 12.67, 22.53], [-8.21, 10.2, 22.81], [-9.58, 7.75, 22.77], [-6.76, 7.76, 22.77], [0.23, 2.49, 22.82], [1.55, 4.88, 23.21], [-5.65, 11.87, 23.47], [-9.61, 9.37, 23.38], [1.6, 6.41, 24.03], [4.47, 7.43, 24.33], [0.15, 6.44, 24.91], [2.97, 6.8, 25.0], [-6.04, 11.58, 25.11], [-9.72, 9.3, 25.17], [-6.89, 8.77, 25.54], [-5.71, 10.06, 25.75], [-8.55, 8.24, 25.92], [-0.04, 0.75, 6.66], [-2.97, 2.34, 7.28], [1.6, 8.8, 6.8], [-1.34, 1.63, 7.13], [-3.43, 3.83, 6.94], [-5.53, 6.88, 7.15], [-2.66, 6.31, 7.51], [-3.93, 7.31, 7.76], [-1.16, 6.42, 8.27], [-1.21, 1.58, 8.95], [-2.96, 4.72, 8.25], [-1.27, 4.86, 8.95], [-2.72, 2.3, 9.1], [-4.03, 7.73, 9.43], [-1.15, 7.7, 9.44], [0.17, 10.17, 9.44], [-4.15, 4.97, 9.56], [-0.03, 4.11, 9.88], [1.6, 9.36, 9.96], [-4.0, 6.41, 10.51], [-1.17, 7.4, 11.12], [-5.39, 6.51, 11.54], [-2.6, 6.5, 11.51], [-0.32, 3.87, 11.61], [1.53, 9.43, 11.68], [-1.28, 1.16, 11.99], [-0.0, 2.3, 12.26], [-0.0, 5.22, 12.64], [2.81, 9.09, 12.81], [-2.81, 6.17, 13.19], [-4.08, 5.03, 13.46], [-1.28, 5.56, 13.77], [-3.12, 7.74, 13.84], [0.22, 10.41, 13.94], [-2.59, 2.63, 13.97], [-3.97, 3.56, 14.38], [-1.17, 2.56, 14.96], [-1.17, 5.5, 15.5], [2.81, 7.97, 15.53], [-1.28, 1.03, 15.77], [-2.59, 6.32, 16.06], [-3.97, 3.87, 16.08], [-1.16, 3.87, 16.08], [-5.4, 6.32, 16.1], [1.53, 8.77, 16.38], [-0.0, 0.22, 16.63], [-3.97, 5.5, 16.66], [1.64, 10.3, 17.2], [-1.17, 3.56, 17.78], [0.22, 10.37, 18.19], [-2.59, 2.66, 18.21], [5.3, 7.74, 18.31], [-4.08, 5.56, 18.39], [-1.28, 5.03, 18.69], [-0.0, 6.17, 18.97], [-0.0, 1.35, 19.35], [-2.81, 5.22, 19.52], [-2.81, 2.3, 19.9], [1.53, 8.9, 20.17], [-1.27, 1.73, 20.45], [-3.13, 3.88, 20.57], [-5.39, 6.53, 20.65], [-2.59, 6.49, 20.68], [-3.97, 7.43, 21.11], [-1.15, 6.4, 21.66], [-1.13, 1.67, 22.18], [-2.81, 4.12, 22.27], [-1.28, 4.92, 22.57], [-2.58, 2.46, 22.72], [1.64, 7.69, 22.77], [4.45, 7.77, 22.67], [0.17, 10.18, 23.01], [-4.06, 4.92, 23.21], [0.0, 4.1, 23.5], [1.72, 9.31, 23.3], [-4.01, 6.47, 24.05], [-1.11, 7.37, 24.4], [-5.38, 6.56, 25.03], [-2.65, 6.86, 25.08], [-0.36, 3.74, 25.14], [1.53, 9.35, 25.02], [-1.3, 1.1, 25.27], [-0.09, 2.18, 25.75], [2.75, 8.4, 25.95], [-8.55, 6.94, 38.09], [-9.02, 10.17, 38.23], [-6.21, 14.03, 34.93], [-8.55, 6.93, 34.88], [-8.56, 6.9, 31.61], [-6.19, 14.04, 31.58], [-6.44, 13.33, 26.75], [-8.94, 7.01, 28.24], [-4.81, 4.36, 38.09], [-5.28, 7.58, 38.23], [-2.47, 11.45, 34.93], [-4.81, 4.35, 34.88], [-4.81, 4.42, 31.5], [-2.47, 11.44, 31.55], [-2.15, 12.08, 26.57], [-4.69, 4.35, 28.17], [-1.07, 1.78, 38.09], [-1.54, 5.0, 38.23], [1.28, 8.87, 34.93], [-1.07, 1.77, 34.88], [-1.06, 1.77, 31.61], [1.26, 8.9, 31.63], [1.25, 8.94, 28.43], [-1.05, 2.25, 28.34], [-5.75, 10.81, 38.09], [-6.21, 14.04, 38.23], [-9.02, 10.16, 34.93], [-5.75, 10.8, 34.88], [-5.7, 10.84, 31.63], [-9.0, 10.17, 31.63], [-9.09, 10.33, 28.46], [-5.5, 10.59, 28.34], [-2.0, 8.23, 38.09], [-2.47, 11.46, 38.23], [-5.27, 7.58, 34.93], [-2.0, 8.22, 34.88], [-2.06, 8.17, 31.63], [-5.32, 7.59, 31.49], [-5.43, 7.33, 27.58], [-2.44, 9.04, 28.41], [1.74, 5.65, 38.09], [1.27, 8.87, 38.23], [-1.53, 5.0, 34.93], [1.74, 5.64, 34.88], [1.75, 5.67, 31.58], [-1.54, 5.01, 31.61], [-1.14, 5.24, 26.72], [1.75, 5.7, 28.29]], "largest_force_eV_per_A": 0.072}, "notes_on_the_results": {"warnings": ["Alone, the slab of Si₃N₄ has states deep in its gap, as a face that isn't fully reconstructed does. Its bare levels, the dipole and the work may therefore be far from a real surface's, and so may the line-up where the crystals hardly bond.", "LaBi has few states at its Fermi level, which its faces, strain or doping can therefore move, and it's calculated without spin–orbit coupling. On this k-mesh its slab shows a gap of 0.17 eV, within which that level is unsure, and the standard errors allow half of it.", "The joined cell has rearranged, moving an atom of La in LaBi by 1.8 Å, and another search could end elsewhere."]}, "run_times": ["structure search with the learned potential PET-MAD and D3 (300 atoms): 1,301 s on 16 vCPUs (AMD EPYC).", "r²SCAN+rVV10 potentials and edges of a bulk crystal in our DFT code (28 atoms): 8 s on 16 vCPUs (AMD EPYC).", "HSE06 band edges of a bulk crystal in our DFT code (28 atoms): 12 s on 16 vCPUs (AMD EPYC).", "r²SCAN+rVV10 relaxation of a slab in our DFT code, 6 runs (48 to 300 atoms): 59 to 3,652 s each on 16 vCPUs (Intel Xeon).", "r²SCAN+rVV10 single point of a slab in our DFT code, 2 runs (300 atoms): 407 to 500 s each on 60 vCPUs (AMD EPYC, Intel Xeon).", "r²SCAN+rVV10 single point of a slab in our DFT code, 3 runs (48 to 252 atoms): 44 to 756 s each on 16 vCPUs (Intel Xeon)."]}